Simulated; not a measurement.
{"title": "Ordered monolayers of R–SO₃H (R = phenyl) on bare Cu(111)", "method": "Plane-wave PAW DFT in VASP 6.6.1, at 0 K with no vibrations. rev-vdW-DF2 relaxed the structures, and r²SCAN+rVV10, optB88-vdW and BEEF-vdW are single points on those. The three vdW-DFs use VASP's recommended PAW datasets at 500 eV, and r²SCAN+rVV10 harder ones at 600 eV. The single points have real-space projectors, a dipole correction and on a metal a finer mesh of k-points than the relaxations. Smearing is Gaussian, of 0.15 eV on a metal and otherwise 0.03, and energies are extrapolated to none. At each density, rigid molecules with extended chains were packed from random starts, the learned potential PET-MAD-S with D3 relaxed and varied the best of those, and DFT relaxed the lowest few. The free molecule is the lowest of up to four conformers, with its chain extended.", "known_errors": "This kind of calculation missed our marks against measured monolayers, each of which was compared at its measured density, or else at the one with the lowest energy per molecule. For 33 layers the change of work function was off by 0.5 to 0.6 eV (69 to 87%, by the functional), mostly too negative, which is about as poor as guessing one value. Only 8 of those were measured from a clean face, and there rev-vdW-DF2 was off by 0.4 eV (56%). The tilts of 22 were off by 23° (109%), mostly too large. The thicknesses of 13 were off by 18%, and the densities of 18 by 19%, both mostly too small. The energies are unchecked. A second, harder search of 55 random layers found a packing over 0.1 eV lower for 3 of them, by up to 0.3 eV (16%). It moved their changes of work function, which depend strongly on the packing, by about 0.14 eV (12%) on average, and by up to 1.6 eV. Finer k-points moved 16 layers' energies by at most 0.02 eV (0.3% on average). The layer is a perfect crystal with at most three molecules in its cell, on a flat face. So small a cell can space the heads unevenly, which overstates a layer's crowding. A real layer has disordered chains, domains and pinholes, and may rebuild the face, as thiolates do on Cu, Ag and Au by binding adatoms. The search started from the stated form of the head, with acidic protons free to move, so another form may be lower. No barrier to forming the layer, or to its falling apart, was calculated. The energies leave out the entropy that a gas loses on binding, and any solvent, so they don't by themselves say which density forms. ", "face": {"name": "bare Cu(111)", "made": "The slab was cut from the bulk crystal, with 4 atomic layers. The lowest 2 are held at the bulk's places. It keeps the lattice constants of r²SCAN+rVV10, and was relaxed again in each layer's own cell."}, "molecule": {"formula": "C₆H₆O₃S", "smiles": "OS(=O)(=O)c1ccccc1", "R": "phenyl"}, "equation": "R–SO₃H → RSO₃* + ½ H₂", "notation": "* marks what is on the face, and a negative energy is downhill from the clean face and the gas. A tilt is from the face's normal, and the thickness runs from the clean face's highest atom to each molecule's highest, both other than H, and is averaged over the cell's molecules. The change of work function is that of the vacuum level over the face, against that under the slab.", "layers": [{"molecules_per_nm²": 5.21, "area_per_molecule_Å²": 19.2, "molecules_in_the_cell": 2, "k_points": "5×10", "energy_of_the_equation_per_molecule_eV": {"rev-vdW-DF2": -0.73, "r²SCAN+rVV10": -1.14, "optB88-vdW": -0.99, "BEEF-vdW": -0.03}, "energy_per_area_in_rev-vdW-DF2_eV_per_nm²": -3.8, "change_of_work_function_eV": {"rev-vdW-DF2": -1.89, "r²SCAN+rVV10": -1.96, "optB88-vdW": -1.85, "BEEF-vdW": -1.71}, "work_function_of_the_clean_slab_eV": {"rev-vdW-DF2": 5.07, "r²SCAN+rVV10": 4.95, "optB88-vdW": 5.08, "BEEF-vdW": 4.99}, "tilt_of_each_tail_degrees": [19, 7], "thickness_Å": 7.0, "each_molecule's_bonds_to_the_face_Å": ["O–Cu 2.00, O–Cu 2.06", "O–Cu 1.99, O–Cu 2.07, O–Cu 2.18"], "packings_relaxed_with_the_potential": 80, "DFT's_other_packings_above_it_eV_per_molecule": [0.02, 0.07]}, {"molecules_per_nm²": 4.55, "area_per_molecule_Å²": 22.0, "molecules_in_the_cell": 2, "k_points": "5×8", "energy_of_the_equation_per_molecule_eV": {"rev-vdW-DF2": -1.25, "r²SCAN+rVV10": -1.62, "optB88-vdW": -1.52, "BEEF-vdW": -0.84}, "energy_per_area_in_rev-vdW-DF2_eV_per_nm²": -5.7, "change_of_work_function_eV": {"rev-vdW-DF2": -2.24, "r²SCAN+rVV10": -2.33, "optB88-vdW": -2.15, "BEEF-vdW": -2.06}, "work_function_of_the_clean_slab_eV": {"rev-vdW-DF2": 5.07, "r²SCAN+rVV10": 4.96, "optB88-vdW": 5.08, "BEEF-vdW": 4.99}, "tilt_of_each_tail_degrees": [2, 3], "thickness_Å": 7.1, "each_molecule's_bonds_to_the_face_Å": ["O–Cu 2.14, O–Cu 2.18, O–Cu 2.19", "O–Cu 2.15, O–Cu 2.16, O–Cu 2.19"], "packings_relaxed_with_the_potential": 80, "DFT's_other_packings_above_it_eV_per_molecule": [0.13]}, {"molecules_per_nm²": 3.64, "area_per_molecule_Å²": 27.4, "molecules_in_the_cell": 1, "k_points": "7×10", "energy_of_the_equation_per_molecule_eV": {"rev-vdW-DF2": -1.12, "r²SCAN+rVV10": -1.43, "optB88-vdW": -1.39, "BEEF-vdW": -0.81}, "energy_per_area_in_rev-vdW-DF2_eV_per_nm²": -4.1, "change_of_work_function_eV": {"rev-vdW-DF2": -0.67, "r²SCAN+rVV10": -0.7, "optB88-vdW": -0.62, "BEEF-vdW": -0.5}, "work_function_of_the_clean_slab_eV": {"rev-vdW-DF2": 5.07, "r²SCAN+rVV10": 4.95, "optB88-vdW": 5.08, "BEEF-vdW": 4.98}, "tilt_of_each_tail_degrees": [38], "thickness_Å": 6.4, "each_molecule's_bonds_to_the_face_Å": ["O–Cu 1.98, O–Cu 2.04"], "packings_relaxed_with_the_potential": 61, "DFT's_other_packings_above_it_eV_per_molecule": [0.03, 0.07]}], "between_the_densities": {"molecules_per_nm²_with_the_lowest_energy_per_molecule": {"rev-vdW-DF2": 4.55, "r²SCAN+rVV10": 4.55, "optB88-vdW": 4.55, "BEEF-vdW": 4.55}, "one_density_is_within_0.05_eV_of_the_lowest_in_every_method": true, "energy_of_each_added_molecule_eV": {"from 3.64 to 4.55 per nm²": {"rev-vdW-DF2": -1.8, "r²SCAN+rVV10": -2.4, "optB88-vdW": -2.0, "BEEF-vdW": -1.0}, "from 4.55 to 5.21 per nm²": {"rev-vdW-DF2": 2.9, "r²SCAN+rVV10": 2.2, "optB88-vdW": 2.7, "BEEF-vdW": 5.6}}, "note": "An added molecule's energy is a small difference between two layers, which magnifies their errors several times."}, "structure_of_one_layer": {"molecules_per_nm²": 4.55, "cell_Å": [[0.0, 8.721, 0.0], [-5.035, 0.0, 0.0], [0.0, 0.0, 30.0]], "atoms_Å": ["Cu -2.52 5.81 1.00 held", "Cu -1.26 5.09 3.06 held", "Cu -0.01 4.34 5.15", "Cu -3.78 3.61 7.15", "Cu -2.52 1.45 1.00 held", "Cu -1.26 0.73 3.06 held", "Cu 0.00 -0.01 5.15", "Cu -3.82 7.96 7.23", "Cu -1.26 3.63 1.00 held", "Cu 0.00 2.91 3.06 held", "Cu -3.77 2.15 5.14", "Cu -2.49 1.40 7.22", "Cu 0.00 5.81 1.00 held", "Cu -3.78 5.09 3.06 held", "Cu -2.52 4.35 5.15", "Cu -1.30 3.59 7.23", "Cu -1.26 7.99 1.00 held", "Cu 0.00 7.27 3.06 held", "Cu -3.78 6.52 5.17", "Cu -2.51 5.83 7.22", "Cu 0.00 1.45 1.00 held", "Cu -3.78 0.73 3.06 held", "Cu -2.53 -0.03 5.15", "Cu -1.26 7.97 7.16", "Cu -3.78 3.63 1.00 held", "Cu -2.52 2.91 3.06 held", "Cu -1.26 2.16 5.16", "Cu 0.01 1.47 7.21", "Cu -3.78 7.99 1.00 held", "Cu -2.52 7.27 3.06 held", "Cu -1.25 6.51 5.14", "Cu 0.03 5.76 7.22", "O -4.68 1.81 9.30", "S -3.79 0.72 9.76", "O -4.29 -0.62 9.37", "O -2.38 0.93 9.35", "C -3.81 0.78 11.52", "C -4.77 1.57 12.17", "C -4.77 1.61 13.57", "C -3.83 0.87 14.29", "C -2.89 0.08 13.62", "C -2.87 0.03 12.23", "H -5.50 2.13 11.58", "H -5.51 2.22 14.08", "H -3.83 0.91 15.38", "H -2.15 -0.50 14.19", "H -2.13 -0.57 11.69", "O -1.77 3.74 9.37", "S -1.26 5.07 9.76", "O 0.14 5.30 9.33", "O -2.16 6.17 9.32", "C -1.26 5.11 11.53", "C -0.33 5.92 12.18", "C -0.35 5.98 13.58", "C -1.30 5.24 14.29", "C -2.23 4.44 13.62", "C -2.22 4.37 12.22", "H 0.41 6.48 11.60", "H 0.37 6.60 14.10", "H -1.31 5.28 15.38", "H -2.97 3.86 14.17", "H -2.93 3.75 11.68"]}, "run_times": ["rev-vdW-DF2 relaxation of a molecule in VASP, with the learned potential PET-MAD-S choosing the steps (16 atoms): 421 s on 32 vCPUs (Intel Xeon).", "single points of a molecule in VASP, in rev-vdW-DF2, optB88-vdW, BEEF-vdW (16 atoms): 269 s on 32 vCPUs (AMD EPYC).", "single points of a molecule in VASP, in r²SCAN+rVV10 (16 atoms): 225 s on 32 vCPUs (AMD EPYC).", "rev-vdW-DF2 relaxation of a molecule in VASP, with the learned potential PET-MAD-S choosing the steps (2 atoms): 160 s on 8 vCPUs (AMD EPYC).", "single points of a molecule in VASP, in rev-vdW-DF2, optB88-vdW, BEEF-vdW (2 atoms): 206 s on 8 vCPUs (AMD EPYC).", "single points of a molecule in VASP, in r²SCAN+rVV10 (2 atoms): 183 s on 8 vCPUs (AMD EPYC).", "search over packings with the learned potential PET-MAD-S and D3, 2 runs (58 to 62 atoms): 259 to 280 s each on 32 vCPUs (AMD EPYC, Intel Xeon).", "rev-vdW-DF2 relaxation in VASP, with the learned potential PET-MAD-S choosing the steps, 6 runs (58 to 62 atoms): 925 to 1,846 s each on 32 vCPUs (AMD EPYC).", "rev-vdW-DF2 relaxation in VASP, with the learned potential PET-MAD-S choosing the steps, 12 runs (20 to 35 atoms): 439 to 2,041 s each on 16 vCPUs (AMD EPYC, Intel Xeon).", "single points in VASP, in rev-vdW-DF2, optB88-vdW, BEEF-vdW, 4 runs (58 to 62 atoms): 1,849 to 2,561 s each on 32 vCPUs (AMD EPYC).", "single points in VASP, in rev-vdW-DF2, optB88-vdW, BEEF-vdW, 6 runs (20 to 35 atoms): 1,456 to 2,723 s each on 16 vCPUs (AMD EPYC).", "single points in VASP, in r²SCAN+rVV10, 6 runs (20 to 62 atoms): 1,157 to 2,538 s each on 32 vCPUs (AMD EPYC).", "single points in VASP, in rev-vdW-DF2, with spin, 2 runs (58 to 62 atoms): 896 to 1,040 s each on 32 vCPUs (AMD EPYC).", "search over packings with the learned potential PET-MAD-S and D3 (35 atoms): 195 s on 16 vCPUs (AMD EPYC).", "single points in VASP, in rev-vdW-DF2, with spin (35 atoms): 751 s on 16 vCPUs (AMD EPYC)."]}